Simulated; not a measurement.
{"reaction": "Mo(PhEt)2 + OH → Mo(cyclo[C(CH2CH2)CHCHCHCHCH])(PhEt) + H2O", "what": "Abstraction in the gas: OH takes H from C.", "abbreviations": {"PhEt": "ethylbenzene, C8H10"}, "about": "One reaction of two uncharged molecules in the gas. The first is a precursor for atomic layer or chemical vapour deposition, a fragment of one or the product of its earlier exchanges, and the other a co-reactant, etchant, by-product or radical that it may meet. Such reactions run where doses overlap, and are only analogues of those on a surface. The reaction was listed by rule, so the same pair may react faster in another way, and its molecules may never have been made. Each is taken as a monomer, though some, such as BH3 and many of Al's, dimerise. Formulas show which atoms are joined, and no multiple bonds.", "method": {"program": "PySCF 2.15.1, in Gaussian basis sets with density fitting. Elements beyond Kr have scalar-relativistic core potentials, and lighter ones no relativity.", "search": "The learned potential OrbMol-v2 searched each molecule's shapes, conformers and spins. It sought the path from random guesses with the bonds half made, and by drawing the free molecules together, and followed each saddle down on both sides. Isomers of one complex are taken to interconvert freely.", "structures": "The lowest few forms of each molecule and the lowest path's saddles were relaxed in ωB97X-D3(BJ), in def2-TZVP with def2-SVP on C and H. So were that path's intermediates, and the reactants' complex and the deepest one where the potential binds them by over 34 kJ/mol, in one whole spin. That functional also gave the harmonic vibrations (by finite differences), the dipoles, the Mayer bond orders and the Hirshfeld charges, whose free atoms are spherical, spin-restricted Hartree–Fock ones.", "energies": "Single points on those structures in def2-TZVPD, with no counterpoise correction. ωB97M-V is the main method, and each molecule has the spin that is lowest in it. Open shells are unrestricted, and so is a singlet saddle, pair's complex or molecule with a partly filled d shell, where ωB97X-D3(BJ) finds that lower. Those states were tested for stability only in that functional, from which the others start. The d⁰ molecules of Cr, Ru and Os were tested too, unless a doubt says otherwise, but are taken as open shells only where all four functionals prefer that by 8 kJ/mol or more, since exact exchange favours it. Other singlet molecules are restricted and untested. r²SCAN has no exact exchange, and usually puts barriers too low. Spin–orbit coupling is left out, but for the levels of free O, OH and halogen atoms, which are from separate first-order PBE0 runs in our DFT code.", "thermal_terms": "Ideal gases at 1 bar, of rigid rotors with unscaled harmonic vibrations, each in one conformer. The entropy of modes under about 100 cm⁻¹ is damped by Grimme's formula. All the methods share these terms."}, "known_errors": ["Against measurements on small molecules, ωB97M-V missed three of our five marks. Its reaction enthalpies are off by 7 kJ/mol on average (8%) in 27 cases with no transition metal, which passed, and by 20 (24%) in 14 with one, which missed. Its 16 rates of abstraction are off threefold on average, which passed. Its 12 other rates are off twentyfold, and their changes between like cases by 106%, which missed. The worst are its only two of transition metals: Ti(NMe2)4 with NH3 is ten million times too slow, for no known reason, and Fe(CO)4 with H2, which changes spin, 20,000 times too fast. Its 20 activation energies are off by 7 kJ/mol (42%), which missed. In that order CCSD(T), which lacks that Ti case, is off by 6%, 16%, elevenfold, eightfold and 21%. Four more cases have no calculated rate. Nearly all the rates are of silanes and germanes, and none is of Mo, W, Ru, Rh or Ir, nor of an exchange between centres, a silylation, an addition to an oxo or a transfer of O.", "In 47 random cases with a rate, most of them small, a separate search from other random starts gave one over ten times higher in 1 (2%), by 300,000 times, and over ten times lower in 2.", "DFT refines only the potential's lowest saddle for a stage, unless that fails. "], "molecules": {"Mo(PhEt)2": {"spin": "singlet", "reacting_bonds": ["C–H 1.10 Å, order 0.97"], "charges_e": ["Mo +0.24", "C -0.12"], "dipole_D": 0.42, "symmetry_number": 2}, "OH": {"spin": "doublet", "dipole_D": 1.75, "symmetry_number": 1}, "Mo(cyclo[C(CH2CH2)CHCHCHCHCH])(PhEt)": {"spin": "doublet", "charges_e": ["Mo +0.24"], "dipole_D": 0.43, "symmetry_number": 1}, "H2O": {"spin": "singlet", "reacting_bonds": ["O–H 0.96 Å, order 1.00"], "dipole_D": 2.05, "symmetry_number": 2}}, "reaction_enthalpy_at_298_K_kJ_mol": {"ωB97M-V": -66.1, "PW6B95-D3(BJ)": -67.8, "PBE0-D3(BJ)": -68.7, "r²SCAN-D4": -75.4, "range": "9.3 kJ/mol, 13% of their mean size", "signs": "agree"}, "of_which_zero_point_kJ_mol": -5.6, "reaction_entropy_at_298_K_J_mol_K": 19.9, "ωB97M-V_reaction_free_energy_at_1_bar_kJ_mol": {"100 °C": -73.8, "200 °C": -76.3, "300 °C": -79.0, "400 °C": -81.8}, "paths": [{"whole_spin": "doublet", "tries": 224, "path": "The lowest found, which DFT didn't confirm whole, so it has no rate. A lower one may exist.", "stages": [{"no_saddle_in_DFT": "The potential has one between the reactants' complex and the products' complex. DFT converged no saddle from it.", "electronic_energy_of_the_potentials_saddle_over_the_free_reactants_kJ_mol": {"ωB97M-V": -20.6, "PW6B95-D3(BJ)": -18.7, "PBE0-D3(BJ)": -22.4, "r²SCAN-D4": -53.4, "range": "34.7 kJ/mol, 121% of their mean size", "signs": "agree"}}]}], "run_times": ["search over shapes, conformers and spins, with the learned potential OrbMol-v2, 2 runs (36 to 37 atoms): 418 to 641 s each on 16 vCPUs (AMD EPYC).", "ωB97X-D3(BJ) relaxations and vibrations, and single points in four functionals, in PySCF, 2 runs (36 to 37 atoms): 12,608 to 27,977 s each on 16 vCPUs (AMD EPYC).", "search over shapes, conformers and spins, with the learned potential OrbMol-v2, 2 runs (2 to 3 atoms): 9 to 13 s each on 4 vCPUs (Intel Xeon).", "ωB97X-D3(BJ) relaxations and vibrations, and single points in four functionals, in PySCF, 2 runs (2 to 3 atoms): 7 to 18 s each on 4 vCPUs (AMD EPYC).", "search for a reaction's path, with the learned potential OrbMol-v2, 2 runs (39 atoms): 2,532 to 4,834 s each on 16 vCPUs (AMD EPYC, Intel Xeon).", "ωB97X-D3(BJ) saddle search and vibrations, and single points in four functionals, in PySCF (39 atoms): 55,805 s on 16 vCPUs (AMD EPYC).", "ωB97X-D3(BJ) relaxation of a complex, in PySCF (39 atoms): 10,065 s on 16 vCPUs (AMD EPYC)."]}